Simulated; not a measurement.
{"film": "amorphous InGaZnO₄ (cooled at 270 K/ps)", "defect": "an added N₂ molecule", "series": "N₂ molecules in amorphous InGaZnO₄ (cooled at 270 K/ps), from site to site", "method": "Plane-wave PAW DFT in our DFT code, at the one k-point (¼, ¼, ¼) and at the film's own fixed lattice. r²SCAN found the structures, with the middle of a smooth cutoff at 330 eV in the searches and then at 540 eV. HSE06, DD-PBE0 and HISS are single points at those structures, at 510 eV. DD-PBE0 has 1/ε∞ = 0.279 of exact exchange, by the film's calculated ε∞, and HISS is a double range-separated hybrid. An even number of electrons was relaxed without spin, and then tested for a lower magnetic state in r²SCAN, but not in the hybrids. \"HSE06, relaxed\" is no single point, but has each structure converged again in HSE06. At each charge DFT relaxed starting structures about the site. Where a first round of those gave a form of the wanted sort, with an even number of electrons, a learned potential proposed more. The lowest form of that sort was taken, which needn't be the lowest in the cell. Where hops were searched, it then settled, step by step, into any lower minimum that it reaches with its charge kept, either over less than 0.2 eV or, if that minimum is no hop away, by a way no higher than its lowest hop. The film wasn't annealed about it. Only whole, neutral N₂ was searched. The first starts lay within about 3.5 Å of the chosen O, and were followed wherever they relaxed to. No dispersion correction was added, which would lower a molecule's energy in the film. Its turning and rattling are treated as harmonic vibrations, which is crude in a wide void. A hop moves the defect by over 1.5 Å, or changes which anions are bonded to each other. It keeps its charge all the way, and in r²SCAN has a barrier back of at least 0.15 eV. Ways on which the charge leaves for a band weren't aimed at, and don't count. A hop may only cross the void that it's in, and leaving that can take several times as much, so the lowest doesn't show how mobile it is. It starts beside its cell's widest void, so the barriers to leaving that are probably higher than those between narrower places. A hop's barrier is r²SCAN's highest saddle over the start, with no zero-point energy or correction for images. Where it has several, those within 0.1 eV of that one were tested too, and some lower ones, as where its prefactor is large. Its rate adds the waiting time over any of them that lengthens the wait by a quarter or more in some method. An untested one may still be the slowest. A rate is along that one way, and counts no time in any minimum but the start. A hop's end may fall further. A single hop may be undone, so these aren't the activation energies of diffusion. Climbing-image nudged elastic bands (NEBs) ran towards the likeliest neighbouring minima. A saddle was sought at each hump, and any that converged was relaxed down both sides, until saddles, or NEBs with no hump, joined the two ends, or a few rounds had run. The lowest hops found are given, with each sort of end in turn. Rates are from harmonic transition-state theory with quantum modes and no thermal expansion, times Skodje and Truhlar's tunnelling factor for a parabolic barrier. A prefactor is one saddle's rate divided by exp(−barrier/kT), so it includes the zero-point energy, which the barrier leaves out. Every method's rate has r²SCAN's prefactor, in which any other mode within 15 cm⁻¹ of zero counts as 15. The modes are the whole cell's, at the lower cutoff. Structures and charges are r²SCAN's. A way that was still unjoined after a few rounds of NEBs was dropped, unless those put it under every joined hop, in which case more were run. In, Ga and Zn count as bonded to O, F or N within 2.65, 2.35 and 2.5 Å, and to Cl within 0.35 more. Two anions are bonded within 2.1 Å, or 2.3 with Cl. A metal's count of O leaves out an added O₂. Its bond to O is broken or made if it passes that length by 0.15 Å on both sides.", "film's_making": "The film is modelled by 8 cubic, periodic and stoichiometric cells of 168 atoms, with no surface and no hydrogen of their own. A learned potential cooled each from a melt, at 270 K/ps from 1,900 to 700 K, at no pressure. r²SCAN relaxed the cells to zero pressure, though a cube keeps a shear stress of about 1 GPa, and aged them: it put a vacancy (neutral, and +2) or a proton at each O, or a hydride beside each metal atom, relaxed, undid that and relaxed again, and kept any form that was over 0.04 eV lower with no O–O or metal–metal bond. A wider search can still find lower ones. A sputtered or ALD film isn't made so, and its structure may differ.", "known_errors": "At 14 sites of seven such defects in two compositions, r²SCAN's search was repeated with about twice the starts and paths. Two, of F and Cl in an O's place, found lower starts and hadn't ended. Of the others' 14 lowest barriers, eight stayed within 0.05 eV, and six fell, by 3 to 23%, so a lower hop is often missed. Converged again in cells four times as large, in r²SCAN at the lower cutoff, 13 barriers moved by 0.06 eV (root mean square; 4% of their mean), and one of them by about 20%. Another, which moves 26 atoms, didn't converge there. At the same structures, 94 r²SCAN barriers, none of them O₂'s, differed in VASP by 0.05 eV (root mean square; 4% of their mean), and the oxide ion's by 9%. Against the RPA at the same structures, 131 barriers of F, Cl, N₂ and the oxide ion differed by 8% in r²SCAN, 4% in HSE06, 5% in DD-PBE0 and 14% in HISS (root mean squares, over their mean of 1.3 eV). These defects' prefactors weren't tested, and nor was the harmonic approximation.", "lab_check": "We know of no measured barrier or rate that is surely this defect's, so these values are unchecked.", "cell": {"atoms": "In24 Ga24 Zn24 O96", "side_Å": 13.06, "film's_density_g/cm³": 5.75}, "site": "cell 1, site 74, an O that was chosen beside its cell's widest void", "charges": [{"charge": "0", "start": {"it_is": "an N₂ molecule", "bonds": ["N–N at 1.093 Å"], "its_anions": [{"atom": "N", "its_metals_(and_how_many_O_each_has)": "none", "Bader_charge_e": -0.1}, {"atom": "N", "its_metals_(and_how_many_O_each_has)": "none", "Bader_charge_e": 0.04}]}, "search": "12 relaxations at neighbouring places, 11 NEBs and 6 saddles, some of which may be the same", "hops": [{"hop": "N₂ moves to another place", "its_move_Å": 5.85, "saddles_on_the_way": 2, "film's_change": {"furthest_move": "N by 6.53 Å", "move_over_0.5_Å": "2 N"}, "saddle": {"its_unstable_mode_moves_most": "N", "bonds": ["N–N at 1.108 Å"], "its_anions": [{"atom": "N", "its_metals_(and_how_many_O_each_has)": "In at 2.44 Å (5 O)", "Bader_charge_e": -0.14}, {"atom": "N", "its_metals_(and_how_many_O_each_has)": "none", "Bader_charge_e": -0.03}], "atoms_within_3.5_Å_of_the_moving_N_xyz": "N 0.00 0.00 0.00; N -1.07 0.28 -0.13; Ga 0.35 2.12 -1.03; In -0.64 -2.28 0.59; O 1.64 1.99 0.32; O -0.69 -1.98 -1.53; O -1.98 -0.97 1.60; O 0.63 -1.58 2.15; O 0.34 1.03 -2.55; Ga 0.10 -0.75 -2.71; O -1.09 2.63 0.04; Zn 0.33 2.80 1.55; Zn -1.44 0.40 2.93; Zn 2.32 -2.06 1.21; O 1.46 -3.04 -0.18", "imaginary_wavenumber_cm⁻¹": 85}, "end": {"it_is": "an N₂ molecule", "bonds": ["N–N at 1.097 Å"], "its_anions": [{"atom": "N", "its_metals_(and_how_many_O_each_has)": "none", "Bader_charge_e": -0.11}, {"atom": "N", "its_metals_(and_how_many_O_each_has)": "none", "Bader_charge_e": -0.01}]}, "end_over_the_start_eV": {"r²SCAN": 0.99, "HSE06": 1.05, "DD-PBE0": 1.04, "HISS": 1.05, "HSE06, relaxed": 0.92}, "barrier_eV": {"r²SCAN": 2.42, "HSE06": 2.46, "DD-PBE0": 2.46, "HISS": 2.5, "HSE06, relaxed": 2.45}, "barrier's_range_across_methods": {"eV": 0.08, "percent_of_their_mean": 3}, "zero-point_change_eV": 0.04, "rates": {"100 °C": {"prefactor_THz": 0.21, "log10_of_the_rate_per_second": {"r²SCAN": -21.3, "HSE06": -21.9, "DD-PBE0": -22.0, "HISS": -22.5, "HSE06, relaxed": -21.7}, "range_in_decades": 1.1}, "250 °C": {"prefactor_THz": 0.23, "log10_of_the_rate_per_second": {"r²SCAN": -11.9, "HSE06": -12.4, "DD-PBE0": -12.4, "HISS": -12.7, "HSE06, relaxed": -12.2}, "range_in_decades": 0.8}, "400 °C": {"prefactor_THz": 0.23, "log10_of_the_rate_per_second": {"r²SCAN": -6.7, "HSE06": -7.1, "DD-PBE0": -7.1, "HISS": -7.4, "HSE06, relaxed": -6.9}, "range_in_decades": 0.6}}}], "barriers_of_the_other_hops_that_were_found,_in_r²SCAN_at_the_lower_cutoff_eV": [2.56, 3.48]}], "note_on_the_runs": "A run of rough relaxations has up to four, with the time of all and the steps of the longest.", "run_times": ["rough r²SCAN relaxations of a search, in our DFT code, 3 runs (170 atoms): 774 to 1,615 s each on 4 vCPUs (AMD EPYC, Intel Xeon).", "rough r²SCAN bands, with their saddles and descents, in our DFT code, 11 runs (170 atoms): 200 to 7,494 s each on 4 vCPUs (AMD EPYC, Intel Xeon).", "r²SCAN saddle search and single point, in our DFT code (170 atoms): 361 s on 8 vCPUs (AMD EPYC).", "single points in HSE06, DD-PBE0, HISS, with the search for lower states, in our DFT code, 2 runs (170 atoms): 41 to 46 s each on one H100.", "HSE06 saddle search and single point, in our DFT code (170 atoms): 34 s on one H100.", "r²SCAN relaxation and single point, in our DFT code (170 atoms): 275 s on 8 vCPUs (AMD EPYC).", "HSE06 relaxation and single point, in our DFT code (170 atoms): 27 s on one H100.", "the whole cell's rough r²SCAN force constants, by finite differences, in our DFT code, 2 runs (170 atoms): 206 to 216 s each on one H100."]}